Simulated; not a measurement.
{"formula": "Fr3AgF6", "space_group": "C2/m", "property": "relaxed structure and formation energy", "method": {"name": "r²SCAN", "program": "dft", "known_error": "On oxides and halides in our tests, it missed measured formation enthalpies by 0.07 eV per atom and volumes by 1% on average."}, "notes": ["DFT took every step of the relaxation. No distortion of lower symmetry was looked for, except any that an order of spins or orbitals brings, so the crystal may be unstable against one.", "The values with spin–orbit coupling rest on a further run, with no atom moved and the spins started along c. All the others leave it out.", "The hull is built from a list of measured and predicted phases of these elements, in the same method. Most of those were relaxed by a learned potential and then loosely by DFT, which in a few left the potential's cell as it was.", "A label such as Fr1 counts that element's sites, in the structure's order.", "The formation energy is relative to bcc Fr (a calculated form, as the solid has never been made), fcc Ag and F₂ molecules.", "Nearly all the compounds of Fr from which the hull is built are copies of like elements' compounds, so a missing competing phase is likelier than usual.", "Francium has no stable isotope, so this crystal is radioactive.", "Its gap is called direct or indirect in the zone of the magnetic cell, which is twice as large as the crystal's primitive cell and folds its bands.", "r²SCAN can choose the wrong magnetic order, or give one to a crystal that really has none."], "caution": "Some of these results are doubtful; see the notes after them.", "structure": {"cell": {"a": 11.746, "b": 6.731, "c": 7.115, "beta": 123.66}, "sites": [["Fr", "2a", 0, 0, 0], ["Fr", "4i", 0.241, 0, 0.7347], ["Ag", "2d", 0, 0.5, 0.5], ["F", "4i", 0.2963, 0, 0.2248], ["F", "8j", 0.0446, 0.2812, 0.3426]], "relaxed_in": "r²SCAN", "before_relaxation": {"source": "a guess, made by putting other elements into another crystal's structure, with its cell estimated from like compounds, by learned potentials and a fit to DFT's volumes", "space_group": "P2_1/c", "cell": {"a": 7.041, "b": 7.103, "c": 11.802, "beta": 124.9}, "sites": [["Fr", "2a", 0, 0, 0], ["Fr", "4e", 0.2751, 0.0367, 0.7547], ["Ag", "2d", 0.5, 0, 0.5], ["F", "4e", 0.2292, 0.0346, 0.3018], ["F", "4e", 0.3025, 0.6799, 0.0281], ["F", "4e", 0.3672, 0.2337, 0.0663]]}}, "values": {"formation_energy_eV_per_atom": -2.274, "energy_above_hull_meV_per_atom": 0, "band_gap_eV": 1.5, "gap_is_direct": true, "least_direct_gap_eV": 1.5, "density_g_per_cm3": 6.32, "volume_Å3_per_atom": 23.41, "magnetic_order": "antiferromagnetic", "kind_of_order_is_decided_in_this_method": true, "net_moment_μB_per_formula_unit": 0.0, "formation_energy_with_spin_orbit_eV_per_atom": -2.278, "band_gap_with_spin_orbit_eV": 1.43, "dimensions_of_bonding": 3, "is_polar": false, "nearest_neighbours_Å": {"Ag–F": 2.09, "Fr–F": 2.9}, "neighbours": {"Fr1": "6 F (4 at 2.90 and 2 at 2.92 Å) [FrF₆ octahedron, angles 82 to 98°]", "Fr2": "9 F at 3.09 to 3.62 Å [3 more F at 4.02 to 4.06 Å]", "Ag": "6 F at 2.09 Å [AgF₆ octahedron]", "F1": "1 Ag at 2.09 Å and 4 Fr (1 at 2.92, 1 at 3.17 and 2 at 3.43 Å)", "F2": "1 Ag at 2.09 Å and 4 Fr (3 at 2.90 to 3.22 and 1 at 3.62 Å)"}, "lowest_mixture_of_other_formulas": [{"formula": "FrAgF4", "space_group": "C2/c", "share_of_atoms": 0.6, "formation_energy_eV_per_atom": -1.901, "structure_is_by_analogy": true}, {"formula": "FrF", "space_group": "Fm-3m", "share_of_atoms": 0.4, "formation_energy_eV_per_atom": -2.761, "structure_is_by_analogy": true}], "energy_above_that_mixture_meV_per_atom": -29}, "notes_on_the_results": {"notes": ["The crystal's relaxation began in space group P2_1/c with 20 atoms in the primitive cell, and ended within 0.03 Å of the higher symmetry of space group C2/m.", "Started from a learned potential's guess instead, DFT relaxes the crystal into another form, which isn't clearly lower.", "Another structure of this formula, one built by analogy with a form of Cs₃AgF₆, in space group P2_1/c, lies 1 meV per atom above the crystal, which counts as a tie, and has nearly the same volume.", "Without a U, the gap in r²SCAN of a compound with moments on an open d shell can be several times too narrow."]}, "run_times": {"relaxation_and_ground_state": ["The learned potential PET-MAD, first guess at the structure, which DFT may not use (20 atoms): 16 s on 4 vCPUs (Intel Xeon).", "r²SCAN single point, 13 runs (20 atoms): from 26 s (18 k-points, light settings) to 2.4 min (24 k-points, spin-polarised) on 4 vCPUs (Intel Xeon), summing to 14 min.", "r²SCAN single point, 18 runs (spin-polarised): from 15 s (40 atoms, 9 k-points, light settings) to 11 min (40 atoms, 50 k-points) on 16 vCPUs, summing to 30 min.", "r²SCAN relaxation, 12 runs (spin-polarised): from 57 s (20 atoms, 18 k-points, 7 steps) to 28 min (40 atoms, 12 k-points, 11 steps) on 16 vCPUs, summing to 82 min.", "r²SCAN relaxation, 2 runs (40 atoms, 50 k-points, spin-polarised, 2 steps): 6.4 to 11 min each on 32 vCPUs (Intel Xeon).", "r²SCAN single point with band energies, 3 runs (20 atoms, spin-polarised): from 16 s (15 k-points, bands at 10 k-points) to 1.7 min (100 k-points, bands at 70 k-points) on 16 vCPUs (Intel Xeon), summing to 3.2 min.", "r²SCAN+SOC single point with band energies (20 atoms, 15 k-points, bands at 10 k-points): 2.4 min on 16 vCPUs (Intel Xeon).", "Together these used 41 vCPU-hours."]}}